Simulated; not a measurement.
{"series": "added HCl, on amorphous Si₂N₂O with 1.7 NH₂, 3.4 OH and 3.4 NH per nm²", "what_changes": "the coverage", "about": "These values are gathered from the members' own records, and the series may have further members that aren't given here. A pair of members is compared in the methods that have both. The methods disagree on it if two put it in opposite orders, each by more than any stated margin, and it's otherwise too close to tell if one is within that margin. Signs are counted likewise. A percentage is null where the mean size is within the margin. Agreement between methods doesn't show that they're right.", "quantities": [{"quantity": "the mean energy of HCl(g) → HCl(surface, split or whole), in eV"}, {"quantity": "the rise of the vacuum level over the slab's inside, in eV", "methods_and_checks": ["r²SCAN+rVV10, on the lowest structures that a search on learned potentials and DFT's relaxations found. A mean or a change counts from the starting surface. RPBE, rev-vdW-DF2 and HSE06 are single points on the r²SCAN+rVV10 structures and lattice, and of those only rev-vdW-DF2 has dispersion. The cell keeps the untreated lattice, so a modified layer can be strained. Energies have no zero-point, thermal or spin–orbit terms, and none is a barrier. These values haven't been checked against measurements. A rebuilt layer's shift of levels depends on the structure that its search ended in, which all the methods share. In 76 such layers a second search moved it by a mean 22% (0.24 eV) in r²SCAN+rVV10, and by up to 2 eV, with a change of sign. It moved 78 plain overlayers' shifts by a mean 4%, and seven of those by 0.05 to 0.5 eV."], "members": [{"member": "0.8 per nm²", "note": "Its own record lists a doubt.", "r²SCAN+rVV10": 0.0, "RPBE": 0.0, "rev-vdW-DF2": 0.0, "HSE06": 0.0}, {"member": "1.7 per nm²", "note": "Its own record lists a doubt.", "rev-vdW-DF2": 0.33}, {"member": "3.4 per nm²", "note": "Its own record lists a doubt.", "RPBE": 0.82, "rev-vdW-DF2": 0.8, "HSE06": 0.85}, {"member": "5.1 per nm²", "note": "Its own record lists a doubt.", "rev-vdW-DF2": 1.03, "HSE06": 1.11}, {"member": "6.8 per nm²", "note": "Its own record lists a doubt.", "r²SCAN+rVV10": 1.32, "RPBE": 1.28, "rev-vdW-DF2": 1.25, "HSE06": 1.33}]}, {"quantity": "the energy to take off NH₃(g), in eV", "methods_and_checks": ["r²SCAN+rVV10. Each value is one local removal from the lowest structure that a search found, with ligands from within 5 Å. What stays behind was only relaxed, so a value is an upper bound, and can jump by several eV between members with the atom that was within reach and how well its hole heals. All the methods share those structures, so their agreement doesn't make such a jump a trend in etching. None has been checked against a measurement. RPBE, rev-vdW-DF2 and HSE06 are single points on the r²SCAN+rVV10 structures and lattice, and of those only rev-vdW-DF2 has dispersion. The cell keeps the untreated lattice, so a modified layer can be strained. Energies have no zero-point, thermal or spin–orbit terms, and none is a barrier."], "members": [{"member": "0.8 per nm²", "note": "Bonds cut: 1 Si–N and 1 O–H. It had 2 of its 3 ligands, and took 1 from other atoms. Its own record lists a doubt.", "RPBE": 3.1, "rev-vdW-DF2": 3.62, "HSE06": 3.79}, {"member": "1.7 per nm²", "note": "Bonds cut: 1 Si–N. It had 3 of its 3 ligands already. Its own record lists a doubt.", "RPBE": 1.5, "rev-vdW-DF2": 2.15, "HSE06": 2.11}, {"member": "3.4 per nm²", "note": "Bonds cut: 1 Si–N. It had 3 of its 3 ligands already. Its own record lists a doubt.", "RPBE": 0.8, "rev-vdW-DF2": 1.26, "HSE06": 1.11}, {"member": "5.1 per nm²", "note": "Bonds cut: 1 N–H. It had 3 of its 3 ligands already. Its own record lists a doubt.", "RPBE": 1.44, "rev-vdW-DF2": 1.59, "HSE06": 1.63}, {"member": "6.8 per nm²", "note": "Bonds cut: 1 N–H. It had 3 of its 3 ligands already. Its own record lists a doubt.", "r²SCAN+rVV10": 1.65, "RPBE": 1.16, "rev-vdW-DF2": 1.6, "HSE06": 1.47}]}, {"quantity": "the energy to take off H₂O(g), in eV", "methods_and_checks": ["r²SCAN+rVV10. Each value is one local removal from the lowest structure that a search found, with ligands from within 5 Å. What stays behind was only relaxed, so a value is an upper bound, and can jump by several eV between members with the atom that was within reach and how well its hole heals. All the methods share those structures, so their agreement doesn't make such a jump a trend in etching. None has been checked against a measurement. RPBE, rev-vdW-DF2 and HSE06 are single points on the r²SCAN+rVV10 structures and lattice, and of those only rev-vdW-DF2 has dispersion. The cell keeps the untreated lattice, so a modified layer can be strained. Energies have no zero-point, thermal or spin–orbit terms, and none is a barrier."], "members": [{"member": "0.8 per nm²", "note": "Bonds cut: 1 Si–O and 1 N–H. It had 1 of its 2 ligands, and took 1 from other atoms. With the rest in its lowest known form it would be 2.01 eV in r²SCAN+rVV10. Its own record lists a doubt.", "RPBE": 2.57, "rev-vdW-DF2": 2.92, "HSE06": 2.91}, {"member": "1.7 per nm²", "note": "Bonds cut: 1 Si–O and 1 N–H. It had 1 of its 2 ligands, and took 1 from other atoms. With the rest in its lowest known form it would be 1.22 eV in r²SCAN+rVV10. Its own record lists a doubt.", "RPBE": 2.72, "rev-vdW-DF2": 3.13, "HSE06": 3.14}, {"member": "3.4 per nm²", "note": "Bonds cut: 1 Si–O and 1 N–H. It had 1 of its 2 ligands, and took 1 from other atoms. With the rest in its lowest known form it would be 1.30 eV in r²SCAN+rVV10. Its own record lists a doubt.", "RPBE": 1.0, "rev-vdW-DF2": 1.34, "HSE06": 1.27}, {"member": "5.1 per nm²", "note": "Bonds cut: 1 Si–O and 1 O–H. It had 1 of its 2 ligands, and took 1 from other atoms. Its own record lists a doubt.", "RPBE": 1.57, "rev-vdW-DF2": 1.93, "HSE06": 2.04}, {"member": "6.8 per nm²", "note": "Bonds cut: 1 Si–O and 1 O–H. It had 1 of its 2 ligands, and took 1 from other atoms. Its own record lists a doubt.", "r²SCAN+rVV10": 1.63, "RPBE": 1.4, "rev-vdW-DF2": 1.51, "HSE06": 1.55}]}, {"quantity": "the energy to take off SiCl₄(g), in eV", "methods_and_checks": ["r²SCAN+rVV10. Each value is one local removal from the lowest structure that a search found, with ligands from within 5 Å. What stays behind was only relaxed, so a value is an upper bound, and can jump by several eV between members with the atom that was within reach and how well its hole heals. All the methods share those structures, so their agreement doesn't make such a jump a trend in etching. None has been checked against a measurement. RPBE, rev-vdW-DF2 and HSE06 are single points on the r²SCAN+rVV10 structures and lattice, and of those only rev-vdW-DF2 has dispersion. The cell keeps the untreated lattice, so a modified layer can be strained. Energies have no zero-point, thermal or spin–orbit terms, and none is a barrier."], "members": [{"member": "3.4 per nm²", "note": "Bonds cut: 2 Si–O, 2 Si–N and 2 Si–Cl. It had none of its 4 ligands, and took 4 from other atoms. Its own record lists a doubt.", "RPBE": 4.51, "rev-vdW-DF2": 5.62, "HSE06": 5.47}, {"member": "5.1 per nm²", "note": "Bonds cut: 2 Si–O, 1 Si–N and 2 Si–Cl. It had 1 of its 4 ligands, and took 3 from other atoms. With the rest in its lowest known form it would be 4.19 eV in r²SCAN+rVV10. Its own record lists a doubt.", "RPBE": 6.18, "rev-vdW-DF2": 7.42, "HSE06": 7.33}, {"member": "6.8 per nm²", "note": "Bonds cut: 1 Si–N, 1 Si–O and 1 Si–Cl. It had 2 of its 4 ligands, and took 2 from other atoms. Its own record lists a doubt.", "r²SCAN+rVV10": 5.14, "RPBE": 3.18, "rev-vdW-DF2": 4.76, "HSE06": 4.14}]}]}